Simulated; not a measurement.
{"formula": "Ca2SiTe4", "space_group": "Pnma", "property": "orbital make-up of the electronic states", "method": {"name": "r²SCAN+rVV10, with Löwdin's projections of the states", "program": "our DFT code", "known_error": "In our tests on 61 crystals, our DFT code and VASP agreed within 0.05 eV on a centre and 1 point on a share nine times in ten, but another choice of orbitals often changes a share by 10 to 60% of itself, and typically moves a centre by 0.1 eV, or by 0.3 for an early metal's d and 0.7 for a metal's p."}, "notes": ["Our DFT code projects the states on free atoms' orbitals, made orthogonal by Löwdin's method, and our own script averages over energy, so counts and shares are approximate.", "A shell's centre is the mean energy of the middle 80% of its filled states, over all its element's atoms, and its marks are the means around their 10% and 90% points. Its count includes its share of the bonds, so a formally empty shell has one too.", "Energies are from the valence-band top, and states are counted down to −17 eV. A shell may have gaps between its marks, so its centre is a mean and needn't be a level. Weight in a distant band can pull a mark far out, and the centre too.", "The shares of the highest filled and the lowest empty state are means over any states that are degenerate with them. Those within 0.3 eV can differ, since a flatter band nearby can outweigh that state.", "The rest of the states lies in shells that aren't named, such as most elements' outer s, or in no orbital, as between the atoms. Most metals' empty p shells aren't projected on, so their neighbours' counts and shares take in part of that weight.", "The empty d shell of Ca is projected on for the shares, and not for the counts.", "The d shell of Ca is wide enough to take in part of the neighbours' states, so its weight in the filled states can be too high.", "These states are calculated without spin–orbit coupling, which would split Te 5p.", "The remaining notes are on the crystal's structure and ground state.", "The gap in r²SCAN+rVV10 is typically 20 to 30% too narrow, by our tests.", "With spin–orbit coupling a gap in r²SCAN+rVV10 is usually too narrow, so it needn't be nearer the real one than the gap without."], "caution": "The crystal's structure or ground state is in some doubt; see the notes after the results.", "structure": {"cell": {"a": 15.109, "b": 9.156, "c": 7.101}, "sites": [["Ca", "4a", 0, 0, 0], ["Ca", "4c", 0.2293, 0.25, 0.474], ["Si", "4c", 0.4091, 0.25, 0.8964], ["Te", "4c", 0.0643, 0.25, 0.7356], ["Te", "4c", 0.4092, 0.25, 0.2479], ["Te", "8d", 0.172, 0.5352, 0.2528]], "relaxed_in": "r²SCAN+rVV10", "starting_structure": "a guess, made by putting other elements into another crystal's structure, and relaxing or resizing it with learned potentials"}, "values": {"filled_shells": {"Si 3p": {"electrons_per_atom": 2.5, "centre_eV": null, "lower_mark_eV": null, "upper_mark_eV": -2.4}, "Te 5s": {"electrons_per_atom": 1.8, "centre_eV": -10.24, "lower_mark_eV": -11.6, "upper_mark_eV": -7.0}, "Te 5p": {"electrons_per_atom": 4.8, "centre_eV": -1.56, "lower_mark_eV": -3.7, "upper_mark_eV": -0.4}}, "shares_within_0.3_eV_of_the_valence_band_top_percent": {"Te 5p": 92, "Ca 3d": 5, "the rest": 2}, "shares_within_0.3_eV_of_the_conduction_band_bottom_percent": {"Te 5p": 37, "Ca 3d": 26, "Te 5s": 2, "Si 3p": 1, "the rest": 34}, "shares_of_the_highest_filled_state_percent": {"Te 5p": 97, "Ca 3d": 1, "the rest": 2}, "shares_of_the_lowest_empty_state_percent": {"Te 5p": 38, "Ca 3d": 24, "Te 5s": 1, "the rest": 37}}, "ground_state": {"method": "r²SCAN+rVV10", "program": "our DFT code", "energy_above_hull_meV_per_atom": 50, "magnetic_order": "none"}, "notes_on_the_results": {"notes": ["Part of Si 3p lies far down, among the s bands, which pull its lower mark down to −10.3 eV, and can pull its centre too, which comes out at −4.68 eV, so neither is given as a value.", "The remaining notes are on the crystal's structure and ground state.", "The ground state's band edges weren't searched for again with spin–orbit coupling, so its gap with that may be too wide."]}, "run_times": {"this_property": ["Our DFT code, r²SCAN+rVV10 single point with density of states, 2 runs (28 atoms, 36 k-points, 192-point k-mesh for the density of states): 2.2 min each on 16 vCPUs (AMD EPYC).", "Of these, the runs added for the analysis of the shells (methods run: r²SCAN+rVV10) used 36 vCPU-minutes.", "Of these, the runs added for the analysis of the band edges (methods run: r²SCAN+rVV10) used 35 vCPU-minutes.", "A calculation may also rest on runs that weren't added for it."]}}